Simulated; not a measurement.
{"material": "SrNi3Ge2", "structure_type": "space group P6_3/mmc", "space_group": "P6_3/mmc (194)", "method": "Plane-wave PAW DFT, on a perfect, fully ordered crystal. r²SCAN, PBEsol and RPBE each relaxed it at 0 K within its space group, and searched its primitive cell for a lower electronic or magnetic state. Each keeps its own lattice. The main method is r²SCAN, whose lattice and moments any further method takes, with no such search. Spin–orbit coupling is left out unless it's named. The values are thermal means at 295 K over the interpolated bands' Fermi surface, of both spins. ρλ is the resistivity times the mean free path if every state has the same path, and at equal specularity and reflection a lower one usually means that walls and grain boundaries cost less. Its mean is that of the mean conductivity. The ballistic conductance is per area of the named plane. Sheets are counted in the double-zone scheme where the space group sticks bands together. A separate HSE06 run did search for a lower state, and the doubts give its result. These values have no lab check of their own.", "conventional_cell_by_method": {"r²SCAN": {"a_A": 4.0154, "c_A": 14.2487}, "PBEsol": {"a_A": 4.0026, "c_A": 14.0513}, "RPBE": {"a_A": 4.1052, "c_A": 14.431}}, "primitive_cell_in_r²SCAN": {"vectors_A": [[4.0154, 0.0, 0.0], [-2.0077, 3.4774, 0.0], [0.0, 0.0, 14.2487]], "fractional_sites": [["Sr", 0.0, 0.0, 0.25], ["Sr", 0.0, 0.0, 0.75], ["Ni", 0.0, 0.0, 0.0], ["Ni", 0.0, 0.0, 0.5], ["Ni", 0.3333, 0.6667, 0.071], ["Ni", 0.6667, 0.3333, 0.571], ["Ni", 0.6667, 0.3333, 0.929], ["Ni", 0.3333, 0.6667, 0.429], ["Ge", 0.3333, 0.6667, 0.595], ["Ge", 0.6667, 0.3333, 0.095], ["Ge", 0.6667, 0.3333, 0.405], ["Ge", 0.3333, 0.6667, 0.905]]}, "doubts": ["Some of these results are doubtful; see the notes after them."], "by_method": {"r²SCAN": {"rho_lambda_1e-16_ohm_m2": {"along a": 9.14, "along c": 128.0, "mean": 13.2}, "ballistic_conductance_1e15_S_m2": {"(0001)": 0.138, "(10-10)": 0.717, "(11-20)": 0.698, "(10-11)": 0.698, "mean over all planes": 0.567}, "area_of_both_spins_per_A2": 23.1, "mean_speed_1e5_m_s": 6.34, "states_per_eV_and_atom": 0.432}, "PBEsol": {"rho_lambda_1e-16_ohm_m2": {"along a": 8.93, "along c": 89.3, "mean": 12.8}, "ballistic_conductance_1e15_S_m2": {"(0001)": 0.171, "(10-10)": 0.738, "(11-20)": 0.717, "(10-11)": 0.718, "mean over all planes": 0.588}, "area_of_both_spins_per_A2": 24.0, "mean_speed_1e5_m_s": 6.02, "states_per_eV_and_atom": 0.467}, "RPBE": {"rho_lambda_1e-16_ohm_m2": {"along a": 9.31, "along c": 102.0, "mean": 13.4}, "ballistic_conductance_1e15_S_m2": {"(0001)": 0.157, "(10-10)": 0.707, "(11-20)": 0.687, "(10-11)": 0.688, "mean over all planes": 0.561}, "area_of_both_spins_per_A2": 22.9, "mean_speed_1e5_m_s": 5.74, "states_per_eV_and_atom": 0.5}, "r²SCAN with spin–orbit coupling": {"rho_lambda_1e-16_ohm_m2": {"along a": 9.16, "along c": 134.0, "mean": 13.3}, "ballistic_conductance_1e15_S_m2": {"(0001)": 0.133, "(10-10)": 0.716, "(11-20)": 0.695, "(10-11)": 0.696, "mean over all planes": 0.565}, "area_of_both_spins_per_A2": 23.0, "mean_speed_1e5_m_s": 6.32, "states_per_eV_and_atom": 0.434}, "LAK": {"rho_lambda_1e-16_ohm_m2": {"along a": 9.11, "along c": 130.0, "mean": 13.2}, "ballistic_conductance_1e15_S_m2": {"(0001)": 0.136, "(10-10)": 0.719, "(11-20)": 0.7, "(10-11)": 0.699, "mean over all planes": 0.568}, "area_of_both_spins_per_A2": 23.2, "mean_speed_1e5_m_s": 6.31, "states_per_eV_and_atom": 0.441}, "TASK": {"rho_lambda_1e-16_ohm_m2": {"along a": 9.11, "along c": 149.0, "mean": 13.3}, "ballistic_conductance_1e15_S_m2": {"(0001)": 0.124, "(10-10)": 0.717, "(11-20)": 0.698, "(10-11)": 0.698, "mean over all planes": 0.565}, "area_of_both_spins_per_A2": 23.0, "mean_speed_1e5_m_s": 6.72, "states_per_eV_and_atom": 0.403}, "HSE06": {"rho_lambda_1e-16_ohm_m2": {"along a": 9.0, "along c": 159.0, "mean": 13.1}, "ballistic_conductance_1e15_S_m2": {"(0001)": 0.127, "(10-10)": 0.725, "(11-20)": 0.707, "(10-11)": 0.706, "mean over all planes": 0.571}, "area_of_both_spins_per_A2": 23.3, "mean_speed_1e5_m_s": 8.13, "states_per_eV_and_atom": 0.332}}, "mean_rho_lambda": {"range_across_methods_as_percent_of_their_mean": 4.5, "over_copper's_in_the_same_functional": {"r²SCAN": 2.01, "PBEsol": 1.96, "RPBE": 1.93, "r²SCAN with spin–orbit coupling": 2.02, "LAK": 2.0, "TASK": 2.02, "HSE06": 1.99}}, "sheets_in_r²SCAN_at_0_K_with_at_least_1_percent_of_the_area": [{"copies": 1, "form": "open", "percent_of_the_area": 48.0, "mean_speed_1e5_m_s": 4.39}, {"copies": 1, "form": "open", "percent_of_the_area": 27.0, "mean_speed_1e5_m_s": 8.18}, {"copies": 1, "form": "open", "percent_of_the_area": 20.0, "mean_speed_1e5_m_s": 9.05}, {"copies": 6, "form": "closed, around electrons", "percent_of_the_area": 5.0, "mean_speed_1e5_m_s": 4.31}], "percent_of_the_projected_states_within_0.1_eV_of_the_Fermi_level_in_r²SCAN": {"Sr p": 1, "Sr d": 4, "Ni s": 3, "Ni p": 3, "Ni d": 60, "Ge s": 3, "Ge p": 25}, "notes_on_the_results": {"doubts": ["In HSE06 the program warned of a possible lower state, with a gap or unpaired spins, though true metals can get that warning too. A search of the primitive cell found one 15 meV an atom lower, with moments of up to 0.86 µB. All other HSE06 values here are of the higher state. In HSE06 the lower one's mean ρλ is 16.5e-16 Ω m², or 1.26 times the higher one's. Hybrids tend to overstate metals' magnetism, and no finer mesh was tried, so the real crystal may have no such state."]}, "run_times": ["r²SCAN relaxation of the crystal, with a search for lower electronic states, in the DFT code (12 atoms): 211 s on 32 vCPUs (Intel Xeon).", "PBEsol relaxation of the crystal, with a search for lower electronic states, in the DFT code (12 atoms): 72 s on 32 vCPUs (AMD EPYC).", "RPBE relaxation of the crystal, with a search for lower electronic states, in the DFT code (12 atoms): 173 s on 32 vCPUs (Intel Xeon).", "r²SCAN Fermi surface, in the DFT code (12 atoms): 60 s on 16 vCPUs (AMD EPYC 9755).", "PBEsol Fermi surface, in the DFT code (12 atoms): 47 s on 16 vCPUs (Intel Xeon).", "RPBE Fermi surface, in the DFT code (12 atoms): 60 s on 16 vCPUs (Intel Xeon).", "r²SCAN with spin–orbit coupling Fermi surface, in the DFT code (12 atoms): 164 s on 16 vCPUs (AMD EPYC 9755).", "LAK Fermi surface, in the DFT code (12 atoms): 40 s on 16 vCPUs (Intel Xeon 6975P-C).", "TASK Fermi surface, in the DFT code (12 atoms): 52 s on 16 vCPUs (Intel Xeon).", "HSE06 Fermi surface, in the DFT code (12 atoms): 60 s on 16 vCPUs (AMD EPYC).", "HSE06 Fermi surface after a search for lower electronic states, in the DFT code (12 atoms): 3,638 s on 16 vCPUs (AMD EPYC 9755)."]}